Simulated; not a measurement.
{"property": "binding of a point defect to a dislocation", "host": "Ag", "host_structure": "fcc", "dislocation": "1/2⟨110⟩ edge dislocation", "burgers_vector": "1/2⟨110⟩, 2.87 Å long", "line": "⟨112⟩", "glide_plane": "{111}", "defect": "Pd in place of Ag", "series": ["Substitutes for Ag, and its vacancy, at the 1/2⟨110⟩ edge dislocation in Ag, by defect", "Pd in place of Ag at the dislocations of Ag, by dislocation", "Substitutional Pd at the 1/2⟨110⟩ edge dislocation in fcc elements, by host"], "definition": "The defect's energy in the perfect crystal less that at its best place found at the core, each over the same cell without it, so that a positive value means attraction. The defect is defined by the atoms added and removed, and may take any shape.", "cell": "A periodic cell of 744 atoms, 9.9 Å long along the line, has two straight dislocations of opposite sign. Each lies 25 Å from the nearest other, and the cell was strained to cancel its mean normal stresses across the line, which leaves shear stresses of up to 0.5 GPa. Like dislocations repeat every 45 Å on a glide plane, which makes a split or spread core narrower than a lone one. One dislocation takes the defect.", "method": "Plane-wave PAW DFT in our DFT code, at 0 K, with no vibrations or spin–orbit coupling. Every run has a cutoff of 330 eV (the middle of its fade, and below the program's default for many elements), with our DFT code's larger frozen core for Ag, and Gaussian smearing of 0.25 eV. PBEsol relaxed the structures, at its own lattice. The values in r²SCAN and RPBE are single points on those, scaled to each one's own volume. Each supercell's energy follows our DFT code's search for lower electronic states, magnetic ones included. The reference is a perfect supercell of 288 atoms with the same length along the line. Forces are under 0.02 eV/Å, with the atoms over 11 Å across the line from the defect held, on a 1×1×2 k-mesh that is shifted by a quarter step. Half-shifted meshes of 2×2×6 and 3×3×6 in the two cells, run from the same moments with no new search, change PBEsol's binding by -0.03 eV, which is added to each method's value. They also decide between places within 0.08 eV.", "search": "At the core the learned potential PET-MAD made 39 relaxations, from unlike sites and from random leaps. DFT relaxed 5 structures: the lowest of those and some sites picked for their strain or bonding. The perfect crystal was searched likewise, with 1 in DFT.", "known_errors": "This kind of calculation narrowly missed its check against measurements. r²SCAN gave 9 of 13 bindings within a factor of 1.5 (median error 18%), while H in Al, N in Fe, O in Ta and Ag in Al were 36 to 70% too weak. Differences between like cases had 13 of 16 signs right, but a median error of 53%, where 50% was allowed. That covers only the hosts Al, Fe, Ni, Cu, Ag, Ta and W. In a test with embedded-atom potentials, this cell bound a vacancy 16% more strongly in Al and 26% more strongly in Cu than a cell over twice as wide. In 5 DFT repeats, a line at least half as long again changed the binding by 0.015 eV (3%) on average. In 11 random cases, a search twice as wide and from another seed changed none by over 0.03 eV (3%). On nine bindings in Al, Cu, Mo and W, eight of them in smaller cells, r²SCAN in VASP differed by 0.012 eV (2%) on average, and by at most 0.035 eV (9%). On 27 in Al, Nb and Ta it differed by 0.029 eV (4%) on average, and most for Fe, whose moments differed too: by 0.12 eV (14%) in Ta, and by 0.23 eV in Nb, where our DFT code found no binding. In 58 tests of r²SCAN, PBEsol and RPBE on small cells, these settings gave forces within 0.5% of those at 600 eV with the default cores.", "binding_energy_eV": {"PBEsol": 0.05, "r²SCAN": 0.03, "RPBE": 0.03}, "agreement": "At least one is within 0.03 eV of zero, so the sign is unsure. They span 0.02 eV, or 55% of their mean size.", "by_place": {"about": "PBEsol's binding at each unlike place that it relaxed, on the relaxations' mesh, plus the finer meshes' change of the best place's binding. So the other rows can be 0.1 eV off.", "columns": ["x from the core's middle (Å)", "y", "the clean site's volume (% over the crystal's)", "nearest atoms", "binding (eV)"], "rows": [[-5.5, -3.2, -2.1, "12 Ag at 2.76–2.87 Å", 0.05], [8.2, -0.8, -1.5, "12 Ag at 2.72–3.28 Å", 0.03], [-5.4, -0.9, -2.0, "11 Ag at 2.71–2.88 Å", 0.02], [18.1, -0.4, 0.0, "12 Ag at 2.83–2.86 Å", 0.0, "between the dislocations"], [-6.1, 1.6, 5.7, "13 Ag at 2.76–3.39 Å", -0.1]]}, "structures_in_PBEsol": {"about": "Of the main states. Atoms are given in Å from the guest, with z along the line, and at the core y normal to {111}. The crystal's nearest neighbours are 2.87 Å apart. A Löwdin charge depends on its basis, and suits only a comparison of the two places.", "clean_core": {"atoms_unlike_the_crystal's_by_common_neighbour_analysis_in_4.96_ang_of_line": {"hcp": 12, "other": 9}}, "at_the_core": {"ang_from_the_core's_middle": 6.4, "side": "the extra half-plane's (compressed)", "clean_site's_Voronoi_volume_percent_over_the_crystal's": -2.1, "nearest_atoms": "12 Ag at 2.76–2.87 Å", "ang_off_its_site": 0.0, "host_atoms_that_moved_over_0.3_bonds": 0, "Lowdin_charge_e": -0.19, "moment_added_to_the_cell_muB": 0.0, "atoms": ["Pd 0.00 0.00 0.00", "Ag 2.76 -0.02 -0.07", "Ag -2.76 0.10 0.08", "Ag 1.38 -0.01 2.43", "Ag -1.38 0.04 -2.43", "Ag -1.43 -2.30 -0.78", "Ag 1.43 2.34 0.73", "Ag -1.27 2.39 0.88", "Ag 1.35 -2.36 -0.83", "Ag 1.38 -0.02 -2.51", "Ag -1.38 0.04 2.51", "Ag -0.04 -2.34 1.66", "Ag 0.08 2.34 -1.66", "Ag -2.65 2.48 -1.54", "Ag 2.76 -2.39 1.62", "Ag -2.83 -2.26 1.72", "Ag -0.04 -2.36 -3.30", "Ag 0.08 2.36 3.29", "Ag 2.80 2.37 -1.82"]}, "in_the_perfect_crystal": {"nearest_atoms": "12 Ag at 2.84–2.85 Å", "ang_off_its_site": 0.0, "host_atoms_that_moved_over_0.3_bonds": 0, "Lowdin_charge_e": -0.19, "moment_added_to_the_cell_muB": 0.0, "atoms": ["Pd 0.00 0.00 0.00", "Ag 0.00 -2.32 1.64", "Ag 0.00 2.32 -1.64", "Ag 2.85 0.00 0.00", "Ag -2.85 0.00 0.00", "Ag 1.42 -2.32 -0.83", "Ag -1.42 2.32 0.83", "Ag -1.42 -2.32 -0.83", "Ag 1.42 2.32 0.82", "Ag 1.42 0.00 2.47", "Ag -1.42 0.00 -2.47", "Ag -1.42 0.00 2.47", "Ag 1.42 0.00 -2.47", "Ag 2.87 -2.34 1.65", "Ag -2.87 2.34 -1.65", "Ag -2.87 -2.34 1.65", "Ag 2.87 2.34 -1.65", "Ag 0.00 2.34 3.32", "Ag 0.00 -2.34 -3.32"]}}, "run_times": ["PBEsol relaxation of the host alone in the dipole's cell, with a search for lower electronic states, in our DFT code (744 atoms): 207 s on one H200.", "a search of a defect's sites and shapes, with the learned potential PET-MAD, 2 runs (288 to 744 atoms): 109 to 128 s each on 16 vCPUs (AMD EPYC, Intel Xeon).", "PBEsol relaxation of the defect in the dipole's cell, with a search for lower electronic states, in our DFT code, 5 runs (744 atoms): 224 to 230 s each on one H100.", "PBEsol single point of the host alone in the dipole's cell, on a finer mesh, in our DFT code (744 atoms): 96 s on one H200.", "PBEsol single point of the defect in the dipole's cell, on a finer mesh, in our DFT code, 3 runs (744 atoms): 244 to 251 s each on one H100.", "r²SCAN single point of the defect in the dipole's cell, with a search for lower electronic states, in our DFT code (744 atoms): 327 s on one H100.", "r²SCAN single point of the host alone in the dipole's cell, with a search for lower electronic states, in our DFT code (744 atoms): 300 s on one H100.", "RPBE single point of the defect in the dipole's cell, with a search for lower electronic states, in our DFT code (744 atoms): 224 s on one H100.", "RPBE single point of the host alone in the dipole's cell, with a search for lower electronic states, in our DFT code (744 atoms): 197 s on one H200.", "PBEsol relaxation of the host alone in the perfect supercell, with a search for lower electronic states, in our DFT code (288 atoms): 394 s on 32 vCPUs (AMD EPYC).", "PBEsol relaxation of the defect in the perfect supercell, with a search for lower electronic states, in our DFT code (288 atoms): 32 s on one H100.", "PBEsol single point of the host alone in the perfect supercell, on a finer mesh, in our DFT code (288 atoms): 27 s on one H200.", "PBEsol single point of the defect in the perfect supercell, on a finer mesh, in our DFT code (288 atoms): 32 s on one H100.", "r²SCAN single point of the defect in the perfect supercell, with a search for lower electronic states, in our DFT code (288 atoms): 46 s on one H100.", "r²SCAN single point of the host alone in the perfect supercell, with a search for lower electronic states, in our DFT code (288 atoms): 821 s on 32 vCPUs (AMD EPYC).", "RPBE single point of the defect in the perfect supercell, with a search for lower electronic states, in our DFT code (288 atoms): 29 s on one H100.", "RPBE single point of the host alone in the perfect supercell, with a search for lower electronic states, in our DFT code (288 atoms): 510 s on 32 vCPUs (AMD EPYC)."]}